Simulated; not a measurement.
{"material": "Pca2₁ ZrO₂(100) on P4/nmm BaHCl(001)", "family": "junctions of semiconductors and insulators", "design": {"substrate": "BaHCl", "film": "ZrO2 Pca2_1", "fit": 1}, "method": "One abrupt interface between two stoichiometric slabs in vacuum, at 0 K, with the film strained to the substrate. Indices are on the axes of each space group's standard setting. Each crystal was relaxed beforehand in r²SCAN+rVV10 in VASP. The learned potential PET-MAD ranked its faces and endings, and with D3 chose the arrangement, and but for magnetic metals and some other magnets set the film's thinning and inner displacements and each slab's far face, which DFT holds as they are. r²SCAN+rVV10 in our DFT code (PAW, 480 eV, dipole correction) relaxed up to 6 Å on each side of the interface, and the same atoms of each slab alone, for up to three pairs of endings. The values are those of the pair with the highest work of separation less the cost of its two cuts, which is the potential's less what the bare slabs gain in DFT. Band edges are those of the unstrained bulk crystals in HSE06, plus any spin–orbit shift from r²SCAN in VASP, lined up by the atoms' potentials in each slab's middle, and followed to the interface along any field there.", "check_against_measurements": {"summary": "The valence offsets were compared with published measurements on 103 pairs, whatever face was measured, and the conduction offsets on 40, many of them derived from measured gaps. They were 0.91 and 0.93 eV off (root mean square). Half of the valence offsets were within 0.38 eV, but 19 missed by over 1 eV, and the worst by 3.9 eV. Sorted afterwards, those with a face that is said to be made neutral by a partly filled plane, or with a warning of a field, did no better than predicting no change, and those with a gap of over 6 eV were about 1.2 eV off. The work and the dipole are unchecked. About a fifth of the library was added after this comparison: most of its magnets, ordered alloys and semimetals, every crystal of over 24 atoms, and those with Pr, Nd or a noble gas.", "properties": {"valence offset": {"bar": "missed, with a mean error in a change of 0.92 eV, against a bar of 0.35 and 1.76 for predicting no change", "least_change_taken_as_resolved": "0.95 eV"}, "conduction offset": {"bar": "missed, with a mean error in a change of 0.70 eV, against a bar of 0.35 and 1.42 for predicting no change", "least_change_taken_as_resolved": "0.95 eV"}}}, "warnings": ["Nothing tests how far the two crystals would react in time, or whether this interface could be grown. Other faces, endings or oxygen contents can give very different values."], "caution": "Some of these results are doubtful; see the notes after them.", "substrate": {"formula": "BaHCl", "space_group": "P4/nmm", "lattice_lengths_A": [4.369, 4.369, 7.188], "face": "(001)", "cells_in_the_ending": 1, "outer_planes_before_relaxing": "Cl, Ba at 1.0 Å, H₂ at 2.5 Å", "on_the_relaxed_bare_face": "each element's outermost atom lies at a depth of 0.0 Å for Cl, 1.0 Å for Ba and 2.5 Å for H", "hse06_gap_eV": 4.43, "r2scan_rvv10_gap_without_spin_orbit_coupling_eV": 3.65, "spin_orbit_coupling_included": true, "bare_ionisation_energy_eV": 6.39, "bare_electron_affinity_eV": 1.96}, "film": {"formula": "ZrO2", "space_group": "Pca2_1", "lattice_lengths_A": [5.272, 5.064, 5.085], "face": "(100)", "cells_in_the_ending": 1, "outer_planes_before_relaxing": "O, O at 0.5 Å, Zr at 1.1 Å, Zr at 1.4 Å (the cut goes through a plane of O₂, and leaves it partly filled, with O)", "on_the_relaxed_bare_face": "each element's outermost atom lies at a depth of 0.0 Å for O and 0.8 Å for Zr", "note": "The lattice lengths are the unstrained crystal's, and the bare levels the strained film's.", "hse06_gap_eV": 5.5, "r2scan_rvv10_gap_without_spin_orbit_coupling_eV": 4.39, "spin_orbit_coupling_included": true, "bare_ionisation_energy_eV": 7.9, "bare_electron_affinity_eV": 2.4}, "fit": "4 cells of ZrO₂(100) on 5 of BaHCl(001), with [001] along [120], in 95.4 Å² and 258 atoms; the film is strained by −3.5% and −4.0% in the plane and +2.9% along its normal", "values": {"valence_offset_eV": -1.67, "conduction_offset_eV": -0.6, "work_of_separation_J_per_m2": 0.38, "shortest_distance_across_A": 2.71, "interface_dipole_eV": -0.16, "alignment": "staggered (type II), with the lower conduction edge in ZrO₂ and the higher valence edge in BaHCl"}, "standard_errors": {}, "definitions": {"valence_offset_eV": "The film's valence edge less the substrate's.", "conduction_offset_eV": "The film's conduction edge less the substrate's.", "work_of_separation_J_per_m2": "The energy to part the interface into two relaxed slabs, with the film still strained.", "shortest_distance_across_A": "The shortest distance between an atom of the substrate and one of the film.", "interface_dipole_eV": "How far joining raises the film's levels against the substrate's, from where a common vacuum level puts them."}, "search": ["the learned potential PET-MAD, with D3's dispersion, relaxed 32 placings, and has a work of separation of 0.54 J/m² for this one", "BaHCl ends, before relaxing and in one cell of its face, in Cl, Ba at 1.0 Å, H₂ at 2.5 Å", "ZrO₂ ends, before relaxing and in one cell of its face, in O, O at 0.5 Å, Zr at 1.1 Å, Zr at 1.4 Å (the cut goes through a plane of O₂, and leaves it partly filled, with O)"], "other_endings": [], "bonding": "shortest distance across 2.71 Å (Zr–Cl, the film's atom first); contacts within 1.17 times their covalent radii and 0.7 Å of both atoms' shortest: Zr–Cl 3.1 per nm² at 2.71–3.20 Å, O–Ba 5.2 per nm² at 2.84–3.15 Å", "structure": {"cell_A": [[4.369, 8.738, 0.0], [-8.738, 4.369, 0.0], [0.0, 0.0, 53.76]], "symbols": "Cl Ba H H Ba Cl Cl Ba H H Ba Cl Cl Ba H H Ba Cl Cl Ba H H Ba Cl Cl Ba H H Ba Cl Cl Ba H H Ba Cl Cl Ba H H Ba Cl Cl Ba H H Ba Cl Cl Ba H H Ba Cl Cl Ba H H Ba Cl Cl Ba H H Ba Cl Cl Ba H H Ba Cl Cl Ba H H Ba Cl Cl Ba H H Ba Cl Cl Ba H H Ba Cl O O Zr Zr O O O O Zr Zr O O O O Zr Zr O O O O Zr Zr O O O O Zr Zr O O O O Zr Zr O O O O Zr Zr O O O O Zr Zr O O O O Zr Zr O O O O Zr Zr O O O O Zr Zr O O O O Zr Zr O O O O Zr Zr O O O O Zr Zr O O O O Zr Zr O O O O Zr Zr O O O O Zr Zr O O O O Zr Zr O O O O Zr Zr O O O O Zr Zr O O O O Zr Zr O O O O Zr Zr O O O O Zr Zr O O O O Zr Zr O O O O Zr Zr O O O O Zr Zr O O O O Zr Zr O O O O Zr Zr O O", "substrate_atoms": 90, "positions_from_the_learned_potential_A": [[-2.18, 4.37, 7.01], [-4.37, 6.55, 8.05], [-4.37, 4.37, 9.54], [-2.19, 6.55, 9.54], [-2.19, 4.37, 11.03], [-4.37, 6.55, 12.02], [-2.18, 4.37, 14.23], [-4.37, 6.55, 15.22], [-4.37, 4.37, 16.72], [-2.18, 6.55, 16.72], [-2.18, 4.37, 18.22], [-4.37, 6.55, 19.21], [-2.18, 4.37, 21.41], [-4.39, 6.55, 22.49], [-4.36, 4.34, 24.02], [-2.25, 6.53, 23.89], [-2.21, 4.37, 25.52], [-4.28, 6.72, 26.32], [-2.18, 8.74, 7.01], [-4.37, 10.92, 8.05], [-4.37, 8.73, 9.54], [-2.19, 10.92, 9.54], [-2.19, 8.74, 11.03], [-4.37, 10.92, 12.02], [-2.18, 8.74, 14.23], [-4.37, 10.92, 15.22], [-4.37, 8.74, 16.72], [-2.18, 10.92, 16.72], [-2.18, 8.74, 18.22], [-4.37, 10.92, 19.21], [-2.18, 8.74, 21.41], [-4.35, 10.92, 22.52], [-4.38, 8.7, 23.86], [-2.07, 10.97, 23.92], [-2.19, 8.79, 25.37], [-4.36, 10.94, 25.85], [-6.55, 4.37, 7.01], [0.0, 2.18, 8.05], [-4.37, 13.1, 9.54], [-6.56, 6.55, 9.54], [-6.56, 4.37, 11.03], [0.0, 2.18, 12.02], [-6.55, 4.37, 14.23], [0.0, 2.18, 15.22], [0.0, 0.0, 16.72], [-6.55, 6.55, 16.72], [-6.55, 4.37, 18.22], [0.0, 2.18, 19.21], [-6.55, 4.37, 21.41], [-0.01, 2.19, 22.49], [-8.7, 4.41, 23.85], [-6.57, 6.55, 23.98], [-6.6, 4.4, 25.51], [-0.17, 2.05, 26.27], [2.19, 4.37, 7.01], [0.0, 6.55, 8.05], [-0.0, 4.37, 9.54], [2.18, 6.55, 9.54], [2.18, 4.37, 11.03], [-0.0, 6.55, 12.02], [2.18, 4.37, 14.23], [-0.0, 6.55, 15.22], [0.0, 4.37, 16.72], [2.18, 6.55, 16.72], [2.18, 4.37, 18.22], [-0.0, 6.55, 19.21], [2.18, 4.37, 21.41], [-0.02, 6.54, 22.53], [-0.03, 4.3, 23.93], [2.19, 6.5, 23.81], [2.18, 4.4, 25.48], [0.03, 6.54, 25.88], [2.19, 8.74, 7.01], [-4.37, 2.18, 8.05], [-0.0, 8.73, 9.54], [-2.19, 2.18, 9.54], [2.18, 8.74, 11.03], [-4.37, 2.18, 12.02], [2.18, 8.74, 14.23], [-4.37, 2.18, 15.22], [0.0, 8.74, 16.72], [-2.18, 2.18, 16.72], [2.18, 8.74, 18.22], [-4.37, 2.18, 19.21], [2.18, 8.74, 21.41], [-4.36, 2.21, 22.43], [-0.01, 8.81, 23.87], [-2.24, 2.2, 23.95], [2.17, 8.65, 25.38], [0.12, 10.7, 26.68], [-4.71, 11.69, 46.75], [-3.67, 8.16, 46.54], [-1.95, 8.89, 45.77], [-5.35, 7.79, 45.54], [-2.97, 10.28, 44.87], [-1.57, 7.35, 44.54], [-0.5, 9.54, 44.08], [-4.14, 8.04, 43.65], [-4.23, 10.04, 43.08], [-3.0, 6.68, 42.74], [-2.46, 9.84, 42.2], [-5.61, 9.37, 41.68], [-4.5, 11.55, 41.44], [-3.55, 7.59, 40.86], [-1.89, 8.88, 40.37], [-5.34, 7.88, 40.01], [-3.19, 10.15, 39.52], [-1.64, 7.4, 38.9], [-0.55, 9.59, 38.76], [-4.29, 7.96, 38.15], [-4.25, 10.07, 37.66], [-2.98, 6.7, 37.3], [-2.46, 9.78, 36.81], [-5.59, 9.37, 36.19], [-4.5, 11.56, 36.05], [-3.55, 7.59, 35.44], [-1.89, 8.88, 34.95], [-5.34, 7.88, 34.58], [-3.19, 10.15, 34.09], [-1.65, 7.38, 33.57], [-0.54, 9.56, 33.14], [-4.28, 8.02, 32.68], [-4.25, 10.09, 32.2], [-3.03, 6.65, 31.99], [-2.57, 10.09, 31.0], [-5.67, 9.38, 30.83], [-4.63, 11.53, 30.31], [-3.67, 7.4, 29.85], [-1.75, 8.11, 29.27], [-5.53, 7.94, 29.27], [-2.53, 9.6, 28.14], [-1.37, 6.38, 28.41], [-6.9, 7.32, 46.75], [-5.85, 3.79, 46.54], [-4.13, 4.52, 45.77], [-3.16, 12.16, 45.54], [-5.15, 5.91, 44.87], [-3.76, 2.98, 44.54], [-2.68, 5.17, 44.08], [-6.33, 3.67, 43.65], [-6.42, 5.67, 43.08], [-0.81, 11.05, 42.74], [-4.64, 5.47, 42.2], [-7.79, 5.0, 41.68], [-6.69, 7.18, 41.44], [-5.73, 3.22, 40.86], [-4.07, 4.52, 40.37], [-3.16, 12.25, 40.01], [-5.38, 5.78, 39.52], [-3.82, 3.03, 38.9], [-2.73, 5.22, 38.76], [-6.47, 3.59, 38.15], [-6.44, 5.7, 37.66], [-0.8, 11.07, 37.3], [-4.64, 5.41, 36.81], [-7.77, 5.0, 36.19], [-6.68, 7.19, 36.05], [-5.73, 3.22, 35.44], [-4.07, 4.52, 34.95], [-3.16, 12.25, 34.58], [-5.38, 5.78, 34.09], [-3.81, 3.0, 33.48], [-2.74, 5.2, 33.38], [-6.4, 3.53, 32.72], [-6.45, 5.67, 32.3], [-0.8, 11.04, 31.75], [-4.65, 5.29, 31.42], [-7.66, 4.82, 30.84], [-6.67, 7.11, 30.77], [-5.5, 3.24, 29.67], [-4.12, 4.73, 29.55], [-2.94, 11.28, 29.16], [-5.69, 5.89, 28.73], [-2.59, 3.66, 28.47], [-0.34, 9.5, 46.75], [0.7, 5.98, 46.54], [2.42, 6.7, 45.77], [-0.98, 5.61, 45.54], [1.4, 8.1, 44.87], [-5.94, 9.53, 44.54], [-4.87, 11.72, 44.08], [0.23, 5.85, 43.65], [0.14, 7.86, 43.08], [1.37, 4.5, 42.74], [1.91, 7.65, 42.2], [-1.24, 7.19, 41.68], [-0.13, 9.37, 41.44], [0.82, 5.41, 40.86], [2.48, 6.7, 40.37], [-0.98, 5.7, 40.01], [1.17, 7.96, 39.52], [-6.01, 9.59, 38.9], [-4.92, 11.77, 38.76], [0.08, 5.78, 38.15], [0.12, 7.88, 37.66], [1.39, 4.52, 37.3], [1.91, 7.59, 36.81], [-1.22, 7.19, 36.19], [-0.13, 9.37, 36.05], [0.82, 5.41, 35.44], [2.48, 6.7, 34.95], [-0.98, 5.7, 34.58], [1.17, 7.96, 34.09], [-5.99, 9.6, 33.48], [-4.91, 11.78, 33.19], [0.13, 5.82, 32.77], [0.18, 7.81, 32.24], [1.37, 4.49, 31.88], [1.9, 7.88, 31.21], [-1.45, 7.48, 31.13], [-0.15, 9.33, 30.07], [0.69, 5.8, 30.14], [2.28, 6.79, 29.37], [-0.77, 4.63, 29.32], [1.76, 8.38, 28.24], [-5.78, 9.64, 28.2], [-2.53, 5.13, 46.75], [-1.48, 1.61, 46.54], [0.24, 2.33, 45.77], [1.2, 9.98, 45.54], [-0.79, 3.73, 44.87], [-8.13, 5.16, 44.54], [-7.05, 7.35, 44.08], [-1.96, 1.48, 43.65], [-2.05, 3.49, 43.08], [3.56, 8.87, 42.74], [-0.27, 3.29, 42.2], [-3.42, 2.82, 41.68], [-2.32, 5.0, 41.44], [-1.36, 1.04, 40.86], [0.3, 2.33, 40.37], [1.21, 10.07, 40.01], [-1.01, 3.59, 39.52], [-8.19, 5.22, 38.9], [-7.1, 7.4, 38.76], [-2.1, 1.41, 38.15], [-2.07, 3.51, 37.66], [3.57, 8.89, 37.3], [-0.27, 3.22, 36.81], [-3.4, 2.82, 36.19], [-2.31, 5.0, 36.05], [-1.36, 1.04, 35.44], [0.3, 2.33, 34.95], [1.21, 10.07, 34.58], [-1.01, 3.59, 34.09], [-8.17, 5.2, 33.47], [-7.13, 7.42, 33.36], [-1.98, 1.45, 32.7], [-2.07, 3.51, 32.27], [3.6, 8.92, 31.75], [-0.35, 3.54, 31.18], [-3.39, 2.78, 30.81], [-2.31, 5.07, 30.7], [-1.13, 1.31, 29.79], [-7.87, 5.87, 29.11], [-3.0, 1.5, 29.08], [0.82, 3.48, 28.57], [-7.71, 4.15, 28.05]], "relaxed_positions_A": [[-2.18, 4.37, 7.01], [-4.37, 6.55, 8.05], [-4.37, 4.37, 9.54], [-2.19, 6.55, 9.54], [-2.19, 4.37, 11.03], [-4.37, 6.55, 12.02], [-2.18, 4.37, 14.23], [-4.37, 6.55, 15.22], [-4.37, 4.37, 16.72], [-2.18, 6.55, 16.72], [-2.18, 4.37, 18.22], [-4.37, 6.55, 19.21], [-2.18, 4.37, 21.41], [-4.39, 6.54, 22.4], [-4.37, 4.36, 24.03], [-2.26, 6.53, 23.89], [-2.2, 4.39, 25.47], [-4.29, 6.8, 26.51], [-2.18, 8.74, 7.01], [-4.37, 10.92, 8.05], [-4.37, 8.73, 9.54], [-2.19, 10.92, 9.54], [-2.19, 8.74, 11.03], [-4.37, 10.92, 12.02], [-2.18, 8.74, 14.23], [-4.37, 10.92, 15.22], [-4.37, 8.74, 16.72], [-2.18, 10.92, 16.72], [-2.18, 8.74, 18.22], [-4.37, 10.92, 19.21], [-2.18, 8.74, 21.41], [-4.35, 10.93, 22.44], [-4.38, 8.69, 23.84], [-2.05, 10.99, 23.92], [-2.19, 8.78, 25.31], [-4.35, 10.94, 25.89], [-6.55, 4.37, 7.01], [0.0, 2.18, 8.05], [-4.37, 13.1, 9.54], [-6.56, 6.55, 9.54], [-6.56, 4.37, 11.03], [0.0, 2.18, 12.02], [-6.55, 4.37, 14.23], [0.0, 2.18, 15.22], [0.0, 0.0, 16.72], [-6.55, 6.55, 16.72], [-6.55, 4.37, 18.22], [0.0, 2.18, 19.21], [-6.55, 4.37, 21.41], [-0.01, 2.19, 22.4], [-8.7, 4.44, 23.85], [-6.58, 6.56, 23.98], [-6.62, 4.4, 25.44], [-0.24, 2.02, 26.46], [2.19, 4.37, 7.01], [0.0, 6.55, 8.05], [-0.0, 4.37, 9.54], [2.18, 6.55, 9.54], [2.18, 4.37, 11.03], [0.0, 6.55, 12.02], [2.18, 4.37, 14.23], [0.0, 6.55, 15.22], [0.0, 4.37, 16.72], [2.18, 6.55, 16.72], [2.18, 4.37, 18.22], [0.0, 6.55, 19.21], [2.18, 4.37, 21.41], [-0.02, 6.54, 22.45], [-0.04, 4.28, 23.93], [2.19, 6.5, 23.78], [2.19, 4.42, 25.41], [0.05, 6.54, 25.95], [2.19, 8.74, 7.01], [-4.37, 2.18, 8.05], [-0.0, 8.73, 9.54], [-2.19, 2.18, 9.54], [2.18, 8.74, 11.03], [-4.37, 2.18, 12.02], [2.18, 8.74, 14.23], [-4.37, 2.18, 15.22], [0.0, 8.74, 16.72], [-2.18, 2.18, 16.72], [2.18, 8.74, 18.22], [-4.37, 2.18, 19.21], [2.18, 8.74, 21.41], [-4.35, 2.21, 22.36], [-0.01, 8.82, 23.85], [-2.23, 2.22, 23.95], [2.17, 8.65, 25.3], [0.1, 10.7, 26.73], [-4.69, 11.69, 46.75], [-3.65, 8.17, 46.54], [-1.93, 8.9, 45.77], [-5.33, 7.8, 45.54], [-2.95, 10.29, 44.87], [-1.55, 7.35, 44.54], [-0.48, 9.54, 44.07], [-4.12, 8.05, 43.65], [-4.21, 10.05, 43.08], [-2.98, 6.69, 42.74], [-2.44, 9.85, 42.2], [-5.59, 9.38, 41.68], [-4.48, 11.56, 41.43], [-3.53, 7.6, 40.86], [-1.87, 8.89, 40.37], [-5.32, 7.89, 40.01], [-3.17, 10.15, 39.52], [-1.62, 7.41, 38.9], [-0.53, 9.59, 38.76], [-4.27, 7.97, 38.15], [-4.23, 10.07, 37.66], [-2.96, 6.71, 37.29], [-2.44, 9.79, 36.81], [-5.57, 9.38, 36.19], [-4.48, 11.56, 36.05], [-3.53, 7.6, 35.44], [-1.87, 8.89, 34.95], [-5.32, 7.89, 34.58], [-3.17, 10.15, 34.09], [-1.64, 7.39, 33.59], [-0.52, 9.57, 33.16], [-4.27, 8.03, 32.7], [-4.25, 10.1, 32.19], [-3.04, 6.65, 31.98], [-2.56, 10.07, 31.02], [-5.66, 9.39, 30.83], [-4.61, 11.54, 30.33], [-3.66, 7.35, 29.87], [-1.74, 8.07, 29.26], [-5.52, 7.92, 29.24], [-2.52, 9.55, 28.16], [-1.37, 6.33, 28.44], [-6.88, 7.32, 46.75], [-5.83, 3.8, 46.54], [-4.11, 4.53, 45.77], [-3.14, 12.17, 45.54], [-5.13, 5.92, 44.87], [-3.74, 2.98, 44.54], [-2.66, 5.17, 44.07], [-6.31, 3.68, 43.65], [-6.4, 5.68, 43.08], [-0.79, 11.06, 42.74], [-4.62, 5.48, 42.2], [-7.77, 5.01, 41.68], [-6.67, 7.19, 41.43], [-5.71, 3.23, 40.86], [-4.05, 4.52, 40.37], [-3.14, 12.26, 40.01], [-5.36, 5.79, 39.52], [-3.8, 3.04, 38.9], [-2.71, 5.22, 38.76], [-6.45, 3.6, 38.15], [-6.42, 5.71, 37.66], [-0.78, 11.08, 37.29], [-4.62, 5.42, 36.81], [-7.75, 5.01, 36.19], [-6.66, 7.19, 36.05], [-5.71, 3.23, 35.44], [-4.05, 4.52, 34.95], [-3.14, 12.26, 34.58], [-5.36, 5.79, 34.09], [-3.8, 3.01, 33.51], [-2.73, 5.21, 33.39], [-6.4, 3.53, 32.73], [-6.44, 5.68, 32.29], [-0.81, 11.04, 31.73], [-4.64, 5.25, 31.45], [-7.67, 4.85, 30.86], [-6.62, 7.13, 30.8], [-5.49, 3.21, 29.68], [-4.11, 4.72, 29.55], [-2.94, 11.25, 29.14], [-5.72, 5.85, 28.79], [-2.58, 3.65, 28.5], [-0.32, 9.51, 46.75], [0.72, 5.98, 46.54], [2.44, 6.71, 45.77], [-0.96, 5.61, 45.54], [1.42, 8.1, 44.87], [-5.92, 9.54, 44.54], [-4.85, 11.73, 44.07], [0.25, 5.86, 43.65], [0.16, 7.87, 43.08], [1.39, 4.5, 42.74], [1.93, 7.66, 42.2], [-1.22, 7.19, 41.68], [-0.11, 9.37, 41.43], [0.84, 5.42, 40.86], [2.5, 6.71, 40.37], [-0.96, 5.7, 40.01], [1.19, 7.97, 39.52], [-5.99, 9.59, 38.9], [-4.9, 11.78, 38.76], [0.1, 5.79, 38.15], [0.14, 7.89, 37.66], [1.41, 4.52, 37.29], [1.93, 7.6, 36.81], [-1.2, 7.19, 36.19], [-0.11, 9.38, 36.05], [0.84, 5.42, 35.44], [2.5, 6.71, 34.95], [-0.96, 5.7, 34.58], [1.19, 7.97, 34.09], [-5.98, 9.61, 33.5], [-4.89, 11.79, 33.22], [0.14, 5.82, 32.78], [0.18, 7.82, 32.23], [1.38, 4.49, 31.87], [1.93, 7.84, 31.25], [-1.45, 7.45, 31.14], [-0.14, 9.31, 30.14], [0.69, 5.78, 30.16], [2.28, 6.77, 29.39], [-0.77, 4.6, 29.31], [1.72, 8.37, 28.29], [-5.73, 9.65, 28.23], [-2.51, 5.14, 46.75], [-1.46, 1.62, 46.54], [0.26, 2.34, 45.77], [1.23, 9.98, 45.54], [-0.77, 3.73, 44.87], [-8.11, 5.17, 44.54], [-7.03, 7.36, 44.07], [-1.94, 1.49, 43.65], [-2.03, 3.5, 43.08], [3.58, 8.87, 42.74], [-0.25, 3.29, 42.2], [-3.4, 2.83, 41.68], [-2.3, 5.0, 41.43], [-1.34, 1.05, 40.86], [0.32, 2.34, 40.37], [1.23, 10.07, 40.01], [-0.99, 3.6, 39.52], [-8.17, 5.22, 38.9], [-7.08, 7.41, 38.76], [-2.08, 1.42, 38.15], [-2.05, 3.52, 37.66], [3.59, 8.89, 37.29], [-0.25, 3.23, 36.81], [-3.38, 2.82, 36.19], [-2.29, 5.01, 36.05], [-1.34, 1.05, 35.44], [0.32, 2.34, 34.95], [1.23, 10.07, 34.58], [-0.99, 3.6, 34.09], [-8.15, 5.21, 33.49], [-7.12, 7.43, 33.38], [-1.97, 1.44, 32.72], [-2.07, 3.52, 32.26], [3.6, 8.93, 31.74], [-0.33, 3.51, 31.19], [-3.38, 2.76, 30.84], [-2.3, 5.05, 30.71], [-1.14, 1.3, 29.81], [-7.87, 5.85, 29.09], [-3.01, 1.49, 29.08], [0.9, 3.49, 28.62], [-7.69, 4.12, 28.06]], "largest_force_eV_per_A": 0.045}, "notes_on_the_results": {"warnings": ["In the slab of ZrO₂, the elements' potentials have shifted from the bulk's by amounts that differ by 0.34 eV, and their mean places its edges.", "ZrO₂'s bare levels, and so the dipole, are those of its partly filled plane, and may be far from a real surface's. So may the line-up, where the crystals hardly bond.", "The joined cell has rearranged, moving an atom of O in ZrO₂ by 1.9 Å, and another search could end elsewhere.", "Alone, the slab of ZrO₂ has rearranged, moving an atom of O by 1.5 Å. Its bare levels are that slab's, and the work is measured against it."]}, "run_times": ["structure search with the learned potential PET-MAD and D3 (258 atoms): 1,018 s on 16 vCPUs (AMD EPYC).", "r²SCAN+rVV10 potentials and edges of a bulk crystal in our DFT code, 2 runs (6 to 12 atoms): 5 to 8 s each on 16 vCPUs (AMD EPYC, Intel Xeon).", "HSE06 band edges of a bulk crystal in our DFT code, 2 runs (6 to 12 atoms): 6 to 8 s each on 16 vCPUs (AMD EPYC).", "r²SCAN+rVV10 relaxation of a slab in our DFT code, 3 runs (90 to 258 atoms): 37 to 827 s each on 16 vCPUs (AMD EPYC, Intel Xeon).", "r²SCAN+rVV10 single point of a slab in our DFT code, 3 runs (90 to 258 atoms): 53 to 277 s each on 16 vCPUs (AMD EPYC, Intel Xeon)."]}